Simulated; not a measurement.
{"formula": "Ca2Sc3Sb4", "space_group": "P2_1/c", "property": "magnetic ground state among collinear orders", "method": {"name": "r²SCAN+rVV10", "program": "dft", "known_error": "On metals with no moment on V to Ni or in an f shell in our tests, it told rightly whether a magnet has a net moment or is an antiferromagnet in 4 of 7, gave moments to 7 of 18 that have no magnetic order, and made weak magnets' moments several times too large. Its competing phases and elements may have used any of our builds. Put on one zero, their energies agreed within 0.13 meV per atom in nine of ten, but about one magnetic run in fifty ended in another state."}, "notes": ["The moments are spins alone, and a site's is that within a sphere whose radius is about 0.4 of its atom's shortest bond.", "A label such as Sc1 counts that element's sites, in the structure's order.", "The values with spin–orbit coupling rest on a further run, with no atom moved and the spins started along c. All the others leave it out.", "The polarisation is averaged over about 0.1 eV."], "caution": "Some of these results are doubtful; see the notes after them.", "structure": {"cell": {"a": 8.03, "b": 7.952, "c": 7.919, "beta": 113.73}, "sites": [["Ca", "4e", 0.3111, 0.177, 0.4545], ["Sc", "2a", 0, 0, 0], ["Sc", "4e", 0.2502, 0.6468, 0.2565], ["Sb", "4e", 0.0009, 0.6513, 0.853], ["Sb", "4e", 0.4043, 0.547, 0.6675]], "relaxed_in": "r²SCAN+rVV10", "starting_structure": "a guess, made by putting other elements into another crystal's structure, and relaxing or resizing it with learned potentials"}, "values": {"magnetic_order": "ferromagnetic", "kind_of_order_is_decided_in_this_method": true, "net_moment_μB_per_formula_unit": 0.93, "magnetisation_T": 0.047, "site_moments_μB": {"Sc1": 0.21, "Sc2": 0.19}, "spin_polarisation_at_fermi_level_percent": 63, "with_spin_orbit": {"sizes_of_spin_moments_μB": {"Sc": 0.2}, "net_spin_moment_μB_per_formula_unit": 0.97}, "without_it_on_the_same_k_points": {"sizes_of_spin_moments_μB": {"Sc": 0.2}, "net_spin_moment_μB_per_formula_unit": 0.97}, "list_of_orders": [{"order": "parallel spins", "energy_meV_per_magnetic_atom": 0}, {"order": "no moments", "energy_meV_per_magnetic_atom": 6.0}]}, "ground_state": {"method": "r²SCAN+rVV10", "program": "dft", "energy_above_hull_meV_per_atom": 3}, "notes_on_the_results": {"notes": ["By their coarse meshes of k-points, the list's energies can be several meV off.", "DFT often gives a metal weak moments that the real one lacks, so this one's may not be real.", "This is the lowest state found from nine collinear starts. The list's distances and energies, per Sc, are from rougher runs with fewer k-points, on the structure relaxed from parallel spins. With the full k-points, and relaxed only where that promised a gain, the best other state lies 6.9 meV per Sc higher."]}}